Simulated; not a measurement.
{"reaction": "MoH2(EtCp)2 + OH → MoH(EtCp)2 + H2O", "what": "Abstraction in the gas: OH takes H from Mo.", "abbreviations": {"EtCp": "ethylcyclopentadienyl, C7H9"}, "about": "One reaction of two uncharged molecules in the gas. The first is a precursor for atomic layer or chemical vapour deposition, a fragment of one or the product of its earlier exchanges, and the other a co-reactant, etchant, by-product or radical that it may meet. Such reactions run where doses overlap, and are only analogues of those on a surface. The reaction was listed by rule, so the same pair may react faster in another way, and its molecules may never have been made. Each is taken as a monomer, though some, such as BH3 and many of Al's, dimerise. Formulas show which atoms are joined, and no multiple bonds.", "method": {"program": "PySCF 2.15.1, in Gaussian basis sets with density fitting. Elements beyond Kr have scalar-relativistic core potentials, and lighter ones no relativity.", "search": "The learned potential OrbMol-v2 searched each molecule's shapes, conformers and spins. It sought the path from random guesses with the bonds half made, and by drawing the free molecules together, and followed each saddle down on both sides. Isomers of one complex are taken to interconvert freely.", "structures": "The lowest few forms of each molecule and the lowest path's saddles were relaxed in ωB97X-D3(BJ), in def2-TZVP with def2-SVP on C and H. So were that path's intermediates, and the reactants' complex and the deepest one where the potential binds them by over 34 kJ/mol, in one whole spin. That functional also gave the harmonic vibrations (by finite differences), the dipoles, the Mayer bond orders and the Hirshfeld charges, whose free atoms are spherical, spin-restricted Hartree–Fock ones.", "energies": "Single points on those structures in def2-TZVPD, with no counterpoise correction. ωB97M-V is the main method, and each molecule has the spin that is lowest in it. Open shells are unrestricted, and so is a singlet saddle, pair's complex or molecule with a partly filled d shell, where ωB97X-D3(BJ) finds that lower. Those states were tested for stability only in that functional, from which the others start. The d⁰ molecules of Cr, Ru and Os were tested too, unless a doubt says otherwise, but are taken as open shells only where all four functionals prefer that by 8 kJ/mol or more, since exact exchange favours it. Other singlet molecules are restricted and untested. r²SCAN has no exact exchange, and usually puts barriers too low. Spin–orbit coupling is left out, but for the levels of free O, OH and halogen atoms, which are from separate first-order PBE0 runs in our DFT code.", "thermal_terms": "Ideal gases at 1 bar, of rigid rotors with unscaled harmonic vibrations, each in one conformer. The entropy of modes under about 100 cm⁻¹ is damped by Grimme's formula. All the methods share these terms.", "rates": "Transition-state theory from the free reactants over each saddle, with Eckart's tunnelling. That is in series with their meeting, as hard spheres 5 Å across, and with the products' parting, by detailed balance with such a meeting (or for a single product, with its falling apart at kT/h). They're forward rates, in the limit of high pressure, with any complex in a steady state. An error of 10 kJ/mol changes one eightfold at 300 °C. The shared entropies' error can be tenfold too, and isn't in the spread."}, "known_errors": ["Against measurements on small molecules, ωB97M-V missed three of our five marks. Its reaction enthalpies are off by 7 kJ/mol on average (8%) in 27 cases with no transition metal, which passed, and by 20 (24%) in 14 with one, which missed. Its 16 rates of abstraction are off threefold on average, which passed. Its 12 other rates are off twentyfold, and their changes between like cases by 106%, which missed. The worst are its only two of transition metals: Ti(NMe2)4 with NH3 is ten million times too slow, for no known reason, and Fe(CO)4 with H2, which changes spin, 20,000 times too fast. Its 20 activation energies are off by 7 kJ/mol (42%), which missed. In that order CCSD(T), which lacks that Ti case, is off by 6%, 16%, elevenfold, eightfold and 21%. Four more cases have no calculated rate. Nearly all the rates are of silanes and germanes, and none is of Mo, W, Ru, Rh or Ir, nor of an exchange between centres, a silylation, an addition to an oxo or a transfer of O.", "In 47 random cases with a rate, most of them small, a separate search from other random starts gave one over ten times higher in 1 (2%), by 300,000 times, and over ten times lower in 2.", "DFT refines only the potential's lowest saddle for a stage, unless that fails. "], "molecules": {"MoH2(EtCp)2": {"spin": "singlet", "reacting_bonds": ["Mo–H 1.67 Å, order 0.84"], "charges_e": ["Mo +0.35"], "dipole_D": 0.99, "symmetry_number": 1}, "OH": {"spin": "doublet", "dipole_D": 1.75, "symmetry_number": 1}, "MoH(EtCp)2": {"spin": "doublet", "charges_e": ["Mo +0.36"], "dipole_D": 0.25, "symmetry_number": 1}, "H2O": {"spin": "singlet", "reacting_bonds": ["O–H 0.96 Å, order 1.00"], "dipole_D": 2.05, "symmetry_number": 2}}, "reaction_enthalpy_at_298_K_kJ_mol": {"ωB97M-V": -213.9, "PW6B95-D3(BJ)": -208.5, "PBE0-D3(BJ)": -207.4, "r²SCAN-D4": -198.9, "range": "15.0 kJ/mol, 7% of their mean size", "signs": "agree"}, "of_which_zero_point_kJ_mol": 8.2, "reaction_entropy_at_298_K_J_mol_K": 7.7, "ωB97M-V_reaction_free_energy_at_1_bar_kJ_mol": {"100 °C": -216.7, "200 °C": -217.2, "300 °C": -217.6, "400 °C": -217.9}, "paths": [{"whole_spin": "doublet", "tries": 224, "path": "The lowest that one search found. A lower one may exist.", "another_search": "Those tries were in two searches, of which the other gave a path that DFT didn't confirm whole.", "stages": [{"saddle_between": "the reactants' complex and the products' complex, by descents on the potential, whose saddle is like this one", "imaginary_mode_cm-1": "686i", "enthalpy_over_the_free_reactants_at_298_K_kJ_mol": {"ωB97M-V": -59.0, "PW6B95-D3(BJ)": -67.7, "PBE0-D3(BJ)": -63.1, "r²SCAN-D4": -80.3, "range": "21.3 kJ/mol, 32% of their mean size", "signs": "agree"}, "of_which_zero_point_kJ_mol": 6.4, "entropy_at_298_K_J_mol_K": -140.6, "parting": ["Mo–H 1.68 Å, order 0.68"], "forming": ["O–H 1.71 Å, order 0.20"], "other_bonds_between_the_two": ["Mo–O 2.68 Å, order 0.40"], "charge_on_the_first_reactants_atoms_e": 0.31, "spin_on_them": 0.64, "structure_Å": "Mo 0.00 0.00 0.00; C 3.40 0.72 1.96; H 3.34 -0.03 1.16; H 3.71 1.68 1.51; H 4.18 0.42 2.67; C 2.05 0.85 2.67; H 2.12 1.63 3.46; H 1.80 -0.09 3.19; C 0.90 1.23 1.78; C -0.48 0.96 2.03; H -0.85 0.39 2.88; C -1.27 1.61 1.04; H -2.35 1.57 0.96; C -0.37 2.24 0.13; H -0.65 2.81 -0.75; C 0.97 2.00 0.59; H 1.87 2.36 0.11; C 0.17 -4.01 0.13; H -0.28 -4.97 0.46; H 0.38 -3.42 1.03; H 1.13 -4.25 -0.35; C -0.78 -3.26 -0.80; H -1.74 -3.08 -0.30; H -0.98 -3.88 -1.70; C -0.27 -1.93 -1.27; C 1.10 -1.52 -1.37; H 1.96 -2.09 -1.05; C 1.15 -0.23 -1.97; H 2.04 0.35 -2.17; C -0.20 0.16 -2.25; H -0.51 1.09 -2.72; C -1.07 -0.89 -1.82; H -2.16 -0.89 -1.85; H -0.71 -1.20 0.94; H 1.15 -0.86 0.82; O -2.39 -1.05 0.63; H -2.50 -0.96 1.59"}], "lowest_complexes_found": [{"what": "the products' complex", "enthalpy_over_the_free_reactants_at_298_K_kJ_mol": {"ωB97M-V": -239.6, "PW6B95-D3(BJ)": -233.8, "PBE0-D3(BJ)": -234.5, "r²SCAN-D4": -226.1, "range": "13.5 kJ/mol, 6% of their mean size", "signs": "agree"}, "entropy_at_298_K_J_mol_K": -122.6, "parting": ["Mo–H 2.71 Å, order 0.04"], "forming": ["O–H 0.98 Å, order 0.96"], "charge_on_the_first_reactants_atoms_e": 0.19, "spin_on_them": 1.0}, {"what": "the reactants' complex", "enthalpy_over_the_free_reactants_at_298_K_kJ_mol": {"ωB97M-V": -137.0, "PW6B95-D3(BJ)": -138.8, "PBE0-D3(BJ)": -132.1, "r²SCAN-D4": -156.8, "range": "24.7 kJ/mol, 17% of their mean size", "signs": "agree"}, "entropy_at_298_K_J_mol_K": -136.9, "parting": ["Mo–H 1.67 Å, order 0.85"], "forming": ["O–H 2.28 Å, order 0.02"], "other_bonds_between_the_two": ["Mo–O 2.01 Å, order 0.92"], "charge_on_the_first_reactants_atoms_e": 0.25, "spin_on_them": 0.99}]}], "rates": {"°C": [100, 200, 300, 400], "log10_rate_constant_cm3_per_molecule_and_s": {"ωB97M-V": [-9.3, -9.2, -9.2, -9.3], "PW6B95-D3(BJ)": [-9.3, -9.2, -9.2, -9.2], "PBE0-D3(BJ)": [-9.3, -9.2, -9.2, -9.2], "r²SCAN-D4": [-9.3, -9.2, -9.2, -9.1], "range": [0.0, 0.0, 0.0, 0.2]}, "ωB97M-V_log10_chance_per_collision": [0.0, 0.0, 0.0, -0.1], "ωB97M-V_limited_at_300_°C_by": "the reactants' meeting, so this is only a ceiling, and the need to line up can make the real rate far lower", "ωB97M-V_tunnelling_factor_at_the_highest_saddle": [1.0, 1.0, 1.0, 1.0]}, "doubts": ["Some of these results are doubtful; see the notes after them."], "notes_on_the_results": {"doubts": ["Its highest saddle lies below the free reactants in electronic energy, where transition-state theory overstates the rate. No barrier was sought on the way into the complex before it."]}, "run_times": ["search over shapes, conformers and spins, with the learned potential OrbMol-v2, 2 runs (34 to 35 atoms): 283 to 344 s each on 16 vCPUs (Intel Xeon).", "ωB97X-D3(BJ) relaxations and vibrations, and single points in four functionals, in PySCF, 2 runs (34 to 35 atoms): 4,807 to 12,115 s each on 16 vCPUs (AMD EPYC).", "search over shapes, conformers and spins, with the learned potential OrbMol-v2, 2 runs (2 to 3 atoms): 9 to 13 s each on 4 vCPUs (Intel Xeon).", "ωB97X-D3(BJ) relaxations and vibrations, and single points in four functionals, in PySCF, 2 runs (2 to 3 atoms): 7 to 18 s each on 4 vCPUs (AMD EPYC).", "search for a reaction's path, with the learned potential OrbMol-v2, 2 runs (37 atoms): 1,305 to 4,296 s each on 16 vCPUs (AMD EPYC, Intel Xeon).", "ωB97X-D3(BJ) single points along a path, and a saddle search from its top, in PySCF (37 atoms): 29,153 s on 16 vCPUs (AMD EPYC).", "ωB97X-D3(BJ) relaxation of a complex, its vibrations, and single points in four functionals, in PySCF, 2 runs (37 atoms): 12,857 to 16,618 s each on 16 vCPUs (AMD EPYC, Intel Xeon).", "ωB97X-D3(BJ) saddle search and vibrations, and single points in four functionals, in PySCF (37 atoms): 10,286 s on 16 vCPUs (AMD EPYC)."]}